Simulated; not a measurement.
{"series": "Paramagnetic pairs with Ga on a site of Zr in monoclinic ZrO₂, at the charge +1", "what_changes": "its partner (a small v is a vacancy)", "about": "These values are gathered from the members' own records, and the series may have further members that aren't given here. A pair of members is compared in the methods that have both. The methods disagree on it if two put it in opposite orders, each by more than any stated margin, and it's otherwise too close to tell if one is within that margin. Signs are counted likewise. A percentage is null where the mean size is within the margin. Agreement between methods doesn't show that they're right.", "quantities": [{"quantity": "the principal hyperfine coupling of ¹⁷O, for the shell and along the axis where it's largest in HSE06, in MHz", "methods_and_checks": ["These are calculated by DFT in VASP, in HSE06, a dielectric-dependent PBE0, r²SCAN and PBEsol, all at HSE06's static structure, with no spin–orbit coupling. Even in the hybrids, a small isotropic part can be off by tens of per cent or more for that reason, as each record's tests on radicals show. Each cell has one k-point. For the same spin density a coupling goes as 1/S. Against measured couplings, HSE06's median error in size was 7% for nuclei other than transition-metal guests' own, which passed our check, and 39% for those, which missed it: d³ and d⁵ ions were too small, and the d⁷ and d⁸ ions of Co, Ni and Cu too large."], "members": [{"member": "Cl_O, S = 1/2", "note": "on site 2 of O's 2 kinds (3 Zr at a mean 2.09 Å in the crystal); a small coupling of Zr is rough; never the lowest charge", "HSE06": -254.0, "DD-PBE0": -244.0, "r²SCAN": -271.0, "PBEsol": -188.0}, {"member": "F_O, S = 1/2", "note": "on site 2 of O's 2 kinds (3 Zr at a mean 2.09 Å in the crystal); a small coupling of Zr is rough; perhaps not the lowest state", "HSE06": -310.0, "DD-PBE0": -301.0, "r²SCAN": -336.0, "PBEsol": -204.0}, {"member": "N_O, S = 1/2", "note": "on site 2 of O's 2 kinds (3 Zr at a mean 2.09 Å in the crystal); a small coupling of Zr is rough; never the lowest charge", "HSE06": -69.1, "DD-PBE0": -68.0, "r²SCAN": -78.5, "PBEsol": -61.6}, {"member": "Nb_Zr, S = 1/2", "note": "a small coupling of Zr is rough; perhaps not the lowest state", "HSE06": -308.0, "DD-PBE0": -300.0, "r²SCAN": -333.0, "PBEsol": -200.0}, {"member": "Ta_Zr, S = 1/2", "note": "a small coupling of Zr is rough; perhaps not the lowest state", "HSE06": -308.0, "DD-PBE0": -299.0, "r²SCAN": -332.0, "PBEsol": -199.0}], "agreement": {"margin": 1.0, "all methods": {"on_each_member's_sign": {"agree": 5, "disagree": 0}, "on_each_pair's_order": {"agree": 8, "disagree": 0, "too_close_to_tell": 2}}, "DD-PBE0 against HSE06": {"on_each_member's_sign": {"agree": 5, "disagree": 0}, "on_each_pair's_order": {"agree": 8, "disagree": 0, "too_close_to_tell": 2}, "mean_difference": 7.42, "mean_absolute_difference_as_percent_of_the_mean_size": 3.0, "mean_absolute_difference_in_changes_between_members_as_percent_of_their_mean_size": 3.5}, "r²SCAN against HSE06": {"on_each_member's_sign": {"agree": 5, "disagree": 0}, "on_each_pair's_order": {"agree": 9, "disagree": 0, "too_close_to_tell": 1}, "mean_difference": -20.3, "mean_absolute_difference_as_percent_of_the_mean_size": 8.1, "mean_absolute_difference_in_changes_between_members_as_percent_of_their_mean_size": 7.7}, "PBEsol against HSE06": {"on_each_member's_sign": {"agree": 5, "disagree": 0}, "on_each_pair's_order": {"agree": 9, "disagree": 0, "too_close_to_tell": 1}, "mean_difference": 79.3, "mean_absolute_difference_as_percent_of_the_mean_size": 31.7, "mean_absolute_difference_in_changes_between_members_as_percent_of_their_mean_size": 45.7}}}, {"quantity": "the principal hyperfine coupling of ⁹¹Zr, for the shell and along the axis where it's largest in HSE06, in MHz", "methods_and_checks": ["These are calculated by DFT in VASP, in HSE06, a dielectric-dependent PBE0, r²SCAN and PBEsol, all at HSE06's static structure, with no spin–orbit coupling. Even in the hybrids, a small isotropic part can be off by tens of per cent or more for that reason, as each record's tests on radicals show. Each cell has one k-point. For the same spin density a coupling goes as 1/S. Against measured couplings, HSE06's median error in size was 7% for nuclei other than transition-metal guests' own, which passed our check, and 39% for those, which missed it: d³ and d⁵ ions were too small, and the d⁷ and d⁸ ions of Co, Ni and Cu too large."], "members": [{"member": "Cl_O, S = 1/2", "note": "on site 2 of O's 2 kinds (3 Zr at a mean 2.09 Å in the crystal); a small coupling of Zr is rough; never the lowest charge", "HSE06": 13.9, "DD-PBE0": 13.1, "r²SCAN": 13.3, "PBEsol": 10.7}, {"member": "F_O, S = 1/2", "note": "on site 2 of O's 2 kinds (3 Zr at a mean 2.09 Å in the crystal); a small coupling of Zr is rough; perhaps not the lowest state", "HSE06": 9.4, "DD-PBE0": 8.54, "r²SCAN": 8.54, "PBEsol": 6.22}, {"member": "N_O, S = 1/2", "note": "on site 2 of O's 2 kinds (3 Zr at a mean 2.09 Å in the crystal); a small coupling of Zr is rough; never the lowest charge", "HSE06": -12.7, "DD-PBE0": -12.9, "r²SCAN": -12.3, "PBEsol": -13.6}, {"member": "Nb_Zr, S = 1/2", "note": "a small coupling of Zr is rough; perhaps not the lowest state", "HSE06": 10.8, "DD-PBE0": 10.2, "r²SCAN": 10.6, "PBEsol": 9.61}, {"member": "Ta_Zr, S = 1/2", "note": "a small coupling of Zr is rough; perhaps not the lowest state", "HSE06": 10.8, "DD-PBE0": 10.2, "r²SCAN": 10.6, "PBEsol": 9.13}], "agreement": {"margin": 1.0, "all methods": {"on_each_member's_sign": {"agree": 5, "disagree": 0}, "on_each_pair's_order": {"agree": 9, "disagree": 0, "too_close_to_tell": 1}}, "DD-PBE0 against HSE06": {"on_each_member's_sign": {"agree": 5, "disagree": 0}, "on_each_pair's_order": {"agree": 9, "disagree": 0, "too_close_to_tell": 1}, "mean_difference": -0.612, "mean_absolute_difference_as_percent_of_the_mean_size": 5.3, "mean_absolute_difference_in_changes_between_members_as_percent_of_their_mean_size": 2.8}, "r²SCAN against HSE06": {"on_each_member's_sign": {"agree": 5, "disagree": 0}, "on_each_pair's_order": {"agree": 9, "disagree": 0, "too_close_to_tell": 1}, "mean_difference": -0.292, "mean_absolute_difference_as_percent_of_the_mean_size": 3.9, "mean_absolute_difference_in_changes_between_members_as_percent_of_their_mean_size": 5.3}, "PBEsol against HSE06": {"on_each_member's_sign": {"agree": 5, "disagree": 0}, "on_each_pair's_order": {"agree": 9, "disagree": 0, "too_close_to_tell": 1}, "mean_difference": -2.03, "mean_absolute_difference_as_percent_of_the_mean_size": 17.6, "mean_absolute_difference_in_changes_between_members_as_percent_of_their_mean_size": 12.1}}}]}